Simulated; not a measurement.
{"title": "Diffusion of Nb through Ta₅N₆, as an interstitial", "series": ["Guests in Ta₅N₆, between the sites", "Nb in conducting nitrides, between the sites"], "method": "Plane-wave PAW DFT in our DFT code, in a neutral periodic cell of the ideal crystal, of fixed size, at 0 K, with no zero-point energy or spin–orbit coupling. The learned potentials PET-MAD-S 1.6 and PET-OMat-S 1.0 proposed starting structures, and give none of the values. r²SCAN relaxed them with quicker settings: a 2×2×1 k-mesh, a smearing of 0.2 eV, coarser grids, larger cores for a host's late metals, and plane waves that fade out around 390 eV. r²SCAN's energies are single points at those structures, on a 7×7×3 mesh (interpolated from a coarser one) with that cutoff at 510 eV and a search for lower electronic and magnetic states, and are extrapolated from a smearing of 0.1 eV to none. PBEsol, RPBE and optB86b-vdW gave single points on the coarse mesh, with spin only where r²SCAN has moments and with those structures stretched to each one's own lattice, and take r²SCAN's correction for the mesh. Tantalum has 13 valence electrons.", "search": "As the barrier was high, each potential led a search of its own. In the one that is kept, the potential found 50 forms and tried 210 paths between them. Over both, r²SCAN made 49 relaxations, screened the saddles that could matter by single points, and made 31 climbing-image elastic bands, from bent starts. No saddle's vibrations were calculated. The search lets the guest push out a host atom that stays near, but adds no other defect to the ideal crystal. This is diffusion through the perfect lattice, while in a real film grain boundaries are often much faster.", "definitions": "The migration barrier is the highest saddle of the lowest path found on which the guest can travel without end, over the defect's lowest form. The highest saddle over the guest's own element is the solution energy plus the barrier. The guest comes from body-centred cubic Nb. A relaxation volume is by how much the defect would swell the crystal at a fixed shape (which the bulk modulus also assumes), and directions are on the conventional cell's three axes.", "known_errors": "Interstitials' barriers in compounds haven't been checked against measurements. In tests, a final mesh 1.6 times as dense moved 9 barriers by 0.01 eV on average (0.4% of their size, and 0.03 eV at most), and 21 vacancies' formation energies by 0.03 eV on average (1.4% of their size, and 0.13 eV at most). Cells of twice the size moved 14 barriers by 0.09 eV on average (3.0% of their size, and 0.39 eV at most), and 12 vacancies' formation energies by 0.07 eV on average (2.3% of their size, and 0.29 eV at most). VASP in our DFT code's place moved 7 barriers by 0.01 eV on average (0.3% of their size, and 0.02 eV at most), and 4 vacancies' formation energies by 0.01 eV on average (0.3% of their size, and 0.02 eV at most). The search can miss a lower path or form. Of 53 routes that a test searched again, twice as hard and with other potentials, 4 ended with a saddle or a resting form over 0.1 eV lower, and 2 with one that much higher, by up to 23% of the barrier. ", "host": {"name": "Ta₅N₆", "structure": "Nb₅N₆ type, with ordered metal vacancies", "space_group": "P6_3/mcm (193)", "r²SCAN lattice constants, Å": [5.186, 5.186, 10.42], "r²SCAN bulk modulus, GPa": 306, "supercell": "176 sites, at least 10.37 Å from their images", "formation energy, eV per atom": {"r²SCAN": -1.3, "PBEsol": -1.31, "RPBE": -0.93, "optB86b-vdW": -1.3}, "r²SCAN mean Bader charges, e": {"Ta": 2.05, "N": -1.71}}, "values": {"migration barrier, eV": {"r²SCAN": 4.09, "PBEsol": 4.44, "RPBE": 3.95, "optB86b-vdW": 4.23}, "solution energy, eV": {"r²SCAN": 1.43, "PBEsol": 1.13, "RPBE": 1.67, "optB86b-vdW": 1.16}, "highest saddle over the guest's own element, eV": {"r²SCAN": 5.51, "PBEsol": 5.57, "RPBE": 5.62, "optB86b-vdW": 5.4}, "directions": "That barrier is for travel within the (0 0 1) plane or any equivalent.", "migration barrier in all three dimensions (an upper bound), eV": {"r²SCAN": 6.58, "PBEsol": 6.79, "RPBE": 6.17, "optB86b-vdW": 6.56}, "agreement": "r²SCAN, PBEsol, RPBE and optB86b-vdW put the migration barrier from 3.95 to 4.44 eV, a spread of 12% of r²SCAN's value."}, "rates": {"about": "Each is log₁₀ of a rate in s⁻¹, as ν exp(−E/kT) with that functional's energy. ν is 4.6 THz, the frequency in a sine-shaped well of the limiting hop's r²SCAN height, length and mass. That leaves out the entropy and the number of equivalent hops, which can add two or more decades, and an error of 0.1 eV is 0.75 decades at 400 °C.", "one interstitial's passages over the highest saddle": {"100 °C": {"r²SCAN": -42.6, "PBEsol": -47.3, "RPBE": -40.7, "optB86b-vdW": -44.5}, "400 °C": {"r²SCAN": -18.0, "PBEsol": -20.6, "RPBE": -16.9, "optB86b-vdW": -19.0}, "800 °C": {"r²SCAN": -6.5, "PBEsol": -8.2, "RPBE": -5.9, "optB86b-vdW": -7.2}}}, "the lowest form, in r²SCAN": {"form": "The guest lies off the sites, 2.04 Å from the nearest.", "guest's nearest atoms' distances, Å": {"N": [2.17, 2.17, 2.21, 2.23, 2.28, 2.3], "Ta": [2.73]}, "guest's Bader charge, e": 1.54, "guest's Bader volume, Å³": 11.3, "guest's moment, μB": 0.0, "relaxation volume, Å³": 8.6, "atoms around the guest (x y z from it, Å)": "N 1.62 -0.06 1.44; N 0.70 1.48 -1.44; N 0.69 -1.62 -1.33; N -1.07 1.47 1.30; N -1.05 -1.59 1.26; N -1.93 -0.06 -1.25; Ta 2.33 1.42 0.00; Ta 2.41 -1.50 -0.01; Ta -0.11 2.90 0.02; Ta 1.50 -0.07 -2.71; Ta 0.68 1.41 2.72; Ta -0.17 -3.15 0.04; Ta 0.68 -1.53 2.70; Ta -1.04 1.40 -2.69; Ta -1.04 -1.53 -2.66; Ta -1.86 -0.06 2.66; Ta -2.92 1.52 -0.02; Ta -2.93 -1.64 -0.01; N 3.21 -0.07 -1.34"}, "the highest saddle, in r²SCAN": {"on a hop in which": "the guest moves 3.11 Å", "guest's nearest atoms' distances, Å": {"N": [1.94, 1.98, 2.26, 2.35]}, "guest's Bader charge, e": 1.76, "guest's Bader volume, Å³": 12.4, "guest's moment, μB": 0.48, "relaxation volume, Å³": 15.5, "atoms around the guest (x y z from it, Å)": "N -0.94 -0.04 -1.70; N 1.30 -0.02 1.50; N -1.38 -1.31 1.22; N -1.41 1.45 1.19; Ta -2.60 0.02 -0.14; N 1.75 -1.43 -1.40; N 1.79 1.46 -1.32; Ta -0.57 0.06 2.68; Ta 2.84 -0.10 -0.09; Ta 0.92 0.03 -2.81; N 1.07 -3.02 1.19; N -0.73 -3.01 -1.46; N 1.11 3.07 1.21; N -0.83 3.07 -1.44"}, "path": {"about": "Energies here are r²SCAN's with the quicker settings, over form A, which is the lowest with the final ones. These hops can be repeated without end in this periodic cell, if perhaps not in an endless crystal, and each round advances the guest by 5.19 Å along [1 1 0] on average.", "forms": {"A": {"energy, eV": 0.0, "form": "The guest lies off the sites, 2.04 Å from the nearest."}, "B": {"energy, eV": 0.18, "form": "The guest is on a site of Ta, 0.12 Å from its centre. An atom of Ta (2.7 Å from the guest) lies off the sites, 2.14 Å from an atom of N."}, "C": {"energy, eV": 0.72, "form": "The guest lies off the sites, 2.06 Å from the nearest. Empty or shared site: Ta (3.0 Å from the guest). An atom of Ta (5.1 Å from the guest) lies off the sites, 2.08 Å from an atom of N."}, "D": {"energy, eV": 0.79, "form": "The guest lies off the sites, 2.13 Å from the nearest. Empty or shared sites: Ta (3.0 Å from the guest), Ta (3.0 Å from the guest). An atom of Ta (5.1 Å from the guest) lies off the sites, 2.05 Å from an atom of N. An atom of Ta (5.2 Å from the guest) lies off the sites, 2.1 Å from an atom of N."}, "E": {"energy, eV": 3.33, "form": "The guest lies off the sites, 2.11 Å from the nearest. Empty or shared sites: Ta (3.0 Å from the guest), Ta (3.1 Å from the guest), Ta (5.9 Å from the guest). An atom of Ta (4.6 Å from the guest) lies off the sites, 1.88 Å from an atom of N. An atom of Ta (5.1 Å from the guest) lies off the sites, 2.0 Å from an atom of N. An atom of Ta (5.1 Å from the guest) lies off the sites, 1.94 Å from an atom of N."}, "F": {"energy, eV": 1.47, "form": "The guest lies off the sites, 2.08 Å from the nearest. Empty or shared sites: Ta (3.1 Å from the guest), Ta (5.8 Å from the guest). An atom of Ta (5.0 Å from the guest) lies off the sites, 1.94 Å from an atom of N. An atom of Ta (5.1 Å from the guest) lies off the sites, 1.98 Å from an atom of N."}}, "hops": [{"from": "B", "to": "C", "in which": "the guest moves 3.11 Å", "top, eV": 4.18}, {"from": "C", "to": "D", "in which": "an atom of Ta moves 2.79 Å", "top, eV": 4.04}, {"from": "D", "to": "E", "in which": "an atom of Ta moves 1.62 Å", "top, eV": 3.49}, {"from": "E", "to": "F", "in which": "an atom of Ta moves 1.51 Å", "top, eV": 3.69}, {"from": "F", "to": "E", "in which": "an atom of Ta moves 1.51 Å", "top, eV": 3.69}, {"from": "E", "to": "D", "in which": "an atom of Ta moves 1.62 Å", "top, eV": 3.49}, {"from": "D", "to": "C", "in which": "an atom of Ta moves 2.79 Å", "top, eV": 4.04}, {"from": "C", "to": "B", "in which": "the guest moves 3.11 Å", "top, eV": 4.18}]}, "notes_on_the_results": {"doubts": ["In r²SCAN this ideal crystal would gain by forming vacancies at any chemical potentials, so a real one probably differs from it, and nothing is given for an equilibrium."]}, "run_times": ["r²SCAN relaxation of the perfect supercell, in our DFT code (176 atoms): 78 s on 16 vCPUs (AMD EPYC).", "r²SCAN single points at the full cutoff, on the fine mesh with a search for lower electronic states, and on the coarse mesh, in our DFT code (176 atoms): 936 s on 32 vCPUs (Intel Xeon).", "single points in PBEsol, RPBE, optB86b-vdW, in our DFT code (176 atoms): 136 s on 8 vCPUs (AMD EPYC).", "relaxations of a reference crystal or molecule in each functional, in our DFT code, 8 runs (1 to 22 atoms): 5 to 45 s each on 8 vCPUs (AMD EPYC).", "a search for forms and paths with the learned potential PET-MAD-S 1.6, which only proposes structures (177 atoms): 4,625 s on 8 vCPUs (AMD EPYC).", "a stretch of the search for the lowest path, which is many r²SCAN relaxations and elastic bands, in our DFT code, 2 runs (177 atoms): 1,116 to 1,153 s each on one H100.", "a search for forms and paths with the learned potential PET-OMat-S 1.0, which only proposes structures (177 atoms): 4,113 s on 8 vCPUs (Intel Xeon).", "r²SCAN single points at the full cutoff, on the fine mesh with a search for lower electronic states, and on the coarse mesh, in our DFT code, 4 runs (177 atoms): 36 to 52 s each on one H100.", "single points in PBEsol, RPBE, optB86b-vdW, in our DFT code (177 atoms): 72 s on one H100."]}